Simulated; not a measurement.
{"material": "C2/m Zn₂V₂O₇(110) on Fm-3m Na₂Se(111)", "family": "junctions of semiconductors and insulators", "design": {"substrate": "Na2Se", "film": "Zn2V2O7", "fit": 1}, "method": "One abrupt interface between two stoichiometric slabs in vacuum, at 0 K, with the film strained to the substrate. Indices are on the axes of each space group's standard setting. Each crystal was relaxed beforehand in r²SCAN+rVV10 in VASP. The learned potential PET-MAD ranked its faces and endings, and with D3 chose the arrangement, and but for magnetic metals and some other magnets set the film's thinning and inner displacements and each slab's far face, which DFT holds as they are. r²SCAN+rVV10 in our DFT code (PAW, 480 eV, dipole correction) relaxed up to 6 Å on each side of the interface, and the same atoms of each slab alone, for up to three pairs of endings. The values are those of the pair with the highest work of separation less the cost of its two cuts, which is the potential's less what the bare slabs gain in DFT. Band edges are those of the unstrained bulk crystals in HSE06, plus any spin–orbit shift from r²SCAN in VASP, lined up by the atoms' potentials in each slab's middle, and followed to the interface along any field there.", "check_against_measurements": {"summary": "The valence offsets were compared with published measurements on 103 pairs, whatever face was measured, and the conduction offsets on 40, many of them derived from measured gaps. They were 0.91 and 0.93 eV off (root mean square). Half of the valence offsets were within 0.38 eV, but 19 missed by over 1 eV, and the worst by 3.9 eV. Sorted afterwards, those with a face that is said to be made neutral by a partly filled plane, or with a warning of a field, did no better than predicting no change, and those with a gap of over 6 eV were about 1.2 eV off. The work and the dipole are unchecked. About a fifth of the library was added after this comparison: most of its magnets, ordered alloys and semimetals, every crystal of over 24 atoms, and those with Pr, Nd or a noble gas.", "properties": {"valence offset": {"bar": "missed, with a mean error in a change of 0.92 eV, against a bar of 0.35 and 1.76 for predicting no change", "least_change_taken_as_resolved": "0.95 eV"}, "conduction offset": {"bar": "missed, with a mean error in a change of 0.70 eV, against a bar of 0.35 and 1.42 for predicting no change", "least_change_taken_as_resolved": "0.95 eV"}}}, "known_limit": "Our DFT code often warns that a k-mesh, which is shifted off Γ, lacks the crystal's symmetry. For 107 bulk crystals with that warning, the HSE06 gaps were within 0.1 eV of VASP's. Its effect on the slabs is untested.", "warnings": ["Nothing tests how far the two crystals would react in time, or whether this interface could be grown. Other faces, endings or oxygen contents can give very different values."], "caution": "Some of these results are doubtful; see the notes after them.", "substrate": {"formula": "Na2Se", "space_group": "Fm-3m", "lattice_lengths_A": [6.736, 6.736, 6.736], "face": "(111)", "cells_in_the_ending": 1, "outer_planes_before_relaxing": "Na, Se at 1.0 Å, Na at 1.9 Å", "on_the_relaxed_bare_face": "each element's outermost atom lies at a depth of 0.0 Å for Na and 0.9 Å for Se", "hse06_gap_eV": 2.95, "r2scan_rvv10_gap_without_spin_orbit_coupling_eV": 2.66, "spin_orbit_coupling_included": true, "bare_ionisation_energy_eV": 4.52, "bare_electron_affinity_eV": 1.57}, "film": {"formula": "Zn2V2O7", "space_group": "C2/m", "lattice_lengths_A": [6.448, 8.465, 4.968], "face": "(110)", "cells_in_the_ending": 1, "outer_planes_before_relaxing": "O₂, Zn at 0.6 Å, V at 0.9 Å, O₂ at 2.0 Å", "on_the_relaxed_bare_face": "each element's outermost atom lies at a depth of 0.0 Å for O, 0.7 Å for Zn and 0.9 Å for V", "note": "The lattice lengths are the unstrained crystal's, and the bare levels the strained film's.", "hse06_gap_eV": 3.45, "r2scan_rvv10_gap_without_spin_orbit_coupling_eV": 2.27, "spin_orbit_coupling_included": true, "bare_ionisation_energy_eV": 8.51, "bare_electron_affinity_eV": 5.06}, "fit": "4 cells of Zn₂V₂O₇(110) on 5 of Na₂Se(111), with [001] along [10-1], in 98.2 Å² and 251 atoms; the film is strained by −1.3% and −4.9% in the plane and +3.9% along its normal", "values": {"valence_offset_eV": -2.6, "conduction_offset_eV": -2.09, "work_of_separation_J_per_m2": 0.55, "shortest_distance_across_A": 2.28, "interface_dipole_eV": 1.39, "alignment": "staggered (type II), with the lower conduction edge in Zn₂V₂O₇ and the higher valence edge in Na₂Se"}, "standard_errors": {}, "definitions": {"valence_offset_eV": "The film's valence edge less the substrate's.", "conduction_offset_eV": "The film's conduction edge less the substrate's.", "work_of_separation_J_per_m2": "The energy to part the interface into two relaxed slabs, with the film still strained.", "shortest_distance_across_A": "The shortest distance between an atom of the substrate and one of the film.", "interface_dipole_eV": "How far joining raises the film's levels against the substrate's, from where a common vacuum level puts them."}, "search": ["the learned potential PET-MAD, with D3's dispersion, relaxed 32 placings, and has a work of separation of 0.55 J/m² for this one", "Na₂Se ends, before relaxing and in one cell of its face, in Na, Se at 1.0 Å, Na at 1.9 Å", "Zn₂V₂O₇ ends, before relaxing and in one cell of its face, in O₂, Zn at 0.6 Å, V at 0.9 Å, O₂ at 2.0 Å"], "other_endings": [], "bonding": "shortest distance across 2.28 Å (O–Na, the film's atom first); contacts within 1.17 times their covalent radii and 0.7 Å of both atoms' shortest: O–Na 7.1 per nm² at 2.28–2.50 Å, Zn–Se 1.0 per nm² at 2.29 Å, V–Na 1.0 per nm² at 3.02 Å", "structure": {"cell_A": [[4.763, 0.0, 0.0], [-2.381, 20.623, 0.0], [0.0, 0.0, 53.76]], "symbols": "Na Se Na Na Se Na Na Se Na Na Se Na Na Se Na Na Se Na Na Se Na Na Se Na Na Se Na Na Se Na Na Se Na Na Se Na Na Se Na Na Se Na Na Se Na Na Se Na Na Se Na Na Se Na Na Se Na Na Se Na Na Se Na Na Se Na Na Se Na Na Se Na Na Se Na O O Zn V O O O V Zn O O O O Zn V O O O V Zn O O O O Zn V O O O V Zn O O O O Zn V O O O V Zn O O O O Zn V O O O V Zn O O O O Zn V O O O V Zn O O O O Zn V O O O V Zn O O O O Zn V O O O V Zn O O O O Zn V O O O V Zn O O O O Zn V O O O V Zn O O O O Zn V O O O V Zn O O O O Zn V O O O V Zn O O O O Zn V O O O V Zn O O O O Zn V O O O V Zn O O O O Zn V O O O V Zn O O O O Zn V O O O V Zn O O", "substrate_atoms": 75, "positions_from_the_learned_potential_A": [[2.39, 1.38, 6.97], [0.01, 2.75, 7.84], [0.01, 0.01, 8.87], [-0.01, 2.75, 10.79], [0.0, 0.0, 11.77], [2.38, 1.37, 12.74], [0.0, 0.0, 14.68], [2.38, 1.37, 15.66], [0.0, 2.75, 16.63], [2.38, 1.37, 18.57], [-0.0, 2.75, 19.54], [4.75, 0.02, 20.6], [0.03, 2.73, 22.71], [2.35, 20.57, 23.43], [2.47, 1.24, 24.78], [0.0, 5.5, 6.97], [2.39, 6.88, 7.84], [2.39, 4.13, 8.87], [2.38, 6.87, 10.79], [2.38, 4.12, 11.77], [0.0, 5.5, 12.74], [2.38, 4.12, 14.68], [-0.0, 5.5, 15.66], [2.38, 6.87, 16.63], [-0.0, 5.5, 18.57], [2.38, 6.87, 19.54], [2.39, 4.1, 20.67], [2.41, 6.87, 22.57], [2.43, 4.12, 23.6], [0.09, 5.6, 24.67], [2.39, 9.63, 6.97], [0.01, 11.0, 7.84], [0.01, 8.26, 8.87], [-0.01, 11.0, 10.79], [-0.0, 8.25, 11.77], [2.38, 9.62, 12.74], [-0.0, 8.25, 14.68], [2.38, 9.62, 15.66], [0.0, 11.0, 16.63], [2.38, 9.62, 18.57], [0.0, 11.0, 19.54], [0.0, 8.25, 20.56], [0.02, 11.02, 22.47], [0.02, 8.31, 23.38], [2.36, 9.76, 24.44], [0.0, 13.75, 6.97], [2.39, 15.12, 7.84], [2.39, 12.38, 8.87], [2.38, 15.12, 10.79], [2.38, 12.37, 11.77], [0.0, 13.75, 12.74], [2.38, 12.37, 14.68], [-0.0, 13.75, 15.66], [2.38, 15.12, 16.63], [-0.0, 13.75, 18.57], [2.38, 15.12, 19.54], [2.39, 12.39, 20.54], [2.33, 15.14, 22.51], [2.43, 12.41, 23.37], [0.08, 13.71, 24.42], [2.39, 17.88, 6.97], [0.01, 19.25, 7.84], [0.01, 16.51, 8.87], [-0.01, 19.25, 10.79], [-0.0, 16.5, 11.77], [2.38, 17.87, 12.74], [-0.0, 16.5, 14.68], [2.38, 17.87, 15.66], [0.0, 19.25, 16.63], [2.38, 17.87, 18.57], [-0.0, 19.25, 19.54], [-0.01, 16.5, 20.57], [-0.06, 19.24, 22.53], [-0.1, 16.47, 23.41], [2.18, 17.84, 24.46], [2.19, 3.55, 46.79], [0.28, 5.84, 46.63], [3.51, 2.29, 46.06], [1.11, 4.53, 45.91], [0.03, 3.5, 45.1], [2.04, 5.2, 44.59], [2.98, 2.12, 44.13], [2.1, 0.95, 43.28], [4.35, 3.2, 43.02], [3.61, 4.95, 42.46], [0.76, 1.64, 42.43], [3.17, 2.21, 41.52], [0.93, 4.06, 41.38], [0.2, 5.82, 40.92], [1.87, 2.87, 40.62], [1.0, 1.74, 39.7], [2.67, 3.74, 39.34], [-0.43, 5.73, 38.99], [3.46, 4.61, 38.07], [0.37, 1.65, 37.77], [-0.36, 3.42, 37.3], [2.16, 5.29, 37.15], [-0.21, 5.84, 36.32], [1.72, 2.55, 36.16], [0.99, 4.31, 35.69], [2.66, 1.36, 35.39], [2.39, 5.39, 34.47], [3.46, 2.23, 34.12], [0.36, 4.22, 33.77], [4.26, 3.09, 32.84], [1.76, 5.3, 32.54], [0.46, 1.94, 32.06], [2.98, 3.76, 31.89], [0.61, 4.35, 31.0], [2.53, 1.04, 30.88], [1.73, 2.77, 30.43], [3.96, 4.95, 30.22], [3.1, 3.82, 29.28], [4.1, 0.62, 28.74], [1.19, 2.54, 28.32], [0.22, 1.42, 27.5], [2.54, 3.68, 27.35], [1.54, 5.31, 26.82], [3.83, 2.33, 26.59], [-0.79, 19.02, 46.79], [4.45, 0.68, 46.63], [0.53, 17.76, 46.06], [-1.87, 20.0, 45.91], [1.82, 18.97, 45.1], [1.44, 0.05, 44.59], [0.01, 17.58, 44.13], [-0.88, 16.42, 43.28], [1.37, 18.67, 43.02], [0.63, 20.41, 42.46], [2.54, 17.11, 42.43], [0.2, 17.67, 41.52], [-2.05, 19.53, 41.38], [4.37, 0.67, 40.92], [-1.11, 18.34, 40.62], [-1.98, 17.21, 39.7], [-0.31, 19.21, 39.34], [3.73, 0.58, 38.99], [0.49, 20.08, 38.07], [2.15, 17.12, 37.77], [1.42, 18.89, 37.3], [1.57, 0.13, 37.15], [3.96, 0.68, 36.32], [-1.25, 18.02, 36.16], [-1.98, 19.78, 35.69], [-0.32, 16.83, 35.39], [1.79, 0.23, 34.47], [0.48, 17.69, 34.12], [2.15, 19.69, 33.77], [1.28, 18.56, 32.84], [1.16, 0.14, 32.54], [2.24, 17.42, 32.03], [0.02, 19.28, 31.91], [2.44, 19.86, 30.99], [-0.43, 16.5, 31.0], [-1.21, 18.24, 30.48], [1.05, 20.44, 30.16], [0.19, 19.24, 29.33], [1.0, 16.21, 28.78], [-1.65, 17.92, 28.37], [2.01, 16.91, 27.56], [-0.35, 19.15, 27.42], [1.24, 0.21, 26.77], [1.03, 17.95, 26.61], [-1.38, 13.86, 46.79], [1.48, 16.15, 46.63], [-0.06, 12.6, 46.06], [2.3, 14.84, 45.91], [1.22, 13.81, 45.1], [-1.53, 15.51, 44.59], [-0.59, 12.43, 44.13], [3.29, 11.26, 43.28], [0.78, 13.52, 43.02], [0.04, 15.26, 42.46], [1.95, 11.95, 42.43], [-0.4, 12.52, 41.52], [2.12, 14.37, 41.38], [1.39, 16.14, 40.92], [3.06, 13.18, 40.62], [2.19, 12.05, 39.7], [-0.91, 14.05, 39.34], [0.76, 16.05, 38.99], [-0.11, 14.92, 38.07], [1.56, 11.97, 37.77], [0.83, 13.73, 37.3], [-1.41, 15.6, 37.15], [0.98, 16.15, 36.32], [2.91, 12.86, 36.16], [2.18, 14.62, 35.69], [-0.91, 11.67, 35.39], [-1.18, 15.7, 34.47], [-0.11, 12.54, 34.12], [1.55, 14.53, 33.77], [0.68, 13.41, 32.84], [2.95, 15.61, 32.54], [1.66, 12.27, 32.03], [-0.59, 14.11, 31.91], [1.83, 14.71, 30.94], [-1.02, 11.35, 30.94], [2.94, 13.08, 30.48], [0.42, 15.31, 30.17], [-0.48, 14.13, 29.32], [0.42, 11.05, 28.7], [2.46, 12.72, 28.3], [1.38, 11.74, 27.44], [-1.03, 14.0, 27.43], [2.84, 15.62, 26.8], [0.32, 12.8, 26.58], [2.78, 8.71, 46.79], [0.88, 11.0, 46.63], [-0.66, 7.44, 46.06], [1.71, 9.68, 45.91], [0.62, 8.66, 45.1], [2.63, 10.36, 44.59], [3.58, 7.27, 44.13], [2.69, 6.11, 43.28], [0.18, 8.36, 43.02], [-0.56, 10.1, 42.46], [1.35, 6.8, 42.43], [3.77, 7.36, 41.52], [1.53, 9.22, 41.38], [0.79, 10.98, 40.92], [2.46, 8.03, 40.62], [1.59, 6.9, 39.7], [3.26, 8.89, 39.34], [0.16, 10.89, 38.99], [-0.7, 9.76, 38.07], [0.96, 6.81, 37.77], [0.23, 8.57, 37.3], [2.76, 10.44, 37.15], [0.39, 10.99, 36.32], [2.32, 7.7, 36.16], [1.59, 9.47, 35.69], [3.26, 6.51, 35.39], [2.98, 10.54, 34.47], [-0.71, 7.38, 34.12], [0.96, 9.38, 33.77], [0.09, 8.25, 32.84], [2.35, 10.45, 32.54], [1.04, 7.12, 32.01], [3.58, 8.96, 31.92], [1.26, 9.6, 30.94], [3.1, 6.16, 31.04], [2.36, 7.92, 30.49], [-0.13, 10.18, 30.13], [-1.0, 8.95, 29.34], [-0.16, 5.91, 28.91], [1.84, 7.65, 28.43], [0.76, 6.6, 27.63], [3.14, 8.82, 27.48], [2.22, 10.39, 26.73], [-0.35, 7.51, 26.7]], "relaxed_positions_A": [[2.39, 1.38, 6.97], [0.01, 2.75, 7.84], [0.01, 0.01, 8.87], [-0.01, 2.75, 10.79], [0.0, 0.0, 11.77], [2.38, 1.37, 12.74], [0.0, 0.0, 14.68], [2.38, 1.37, 15.66], [0.0, 2.75, 16.63], [2.38, 1.37, 18.57], [0.0, 2.75, 19.54], [4.76, -0.03, 20.52], [0.08, 2.63, 22.63], [2.4, 20.55, 23.38], [2.44, 0.74, 24.92], [0.0, 5.5, 6.97], [2.39, 6.88, 7.84], [2.39, 4.13, 8.87], [2.38, 6.87, 10.79], [2.38, 4.12, 11.77], [0.0, 5.5, 12.74], [2.38, 4.12, 14.68], [0.0, 5.5, 15.66], [2.38, 6.87, 16.63], [0.0, 5.5, 18.57], [2.38, 6.87, 19.54], [2.39, 4.13, 20.48], [2.32, 7.13, 22.44], [2.53, 4.26, 23.58], [-0.32, 6.21, 24.75], [2.39, 9.63, 6.97], [0.01, 11.0, 7.84], [0.01, 8.26, 8.87], [-0.01, 11.0, 10.79], [0.0, 8.25, 11.77], [2.38, 9.62, 12.74], [0.0, 8.25, 14.68], [2.38, 9.62, 15.66], [0.0, 11.0, 16.63], [2.38, 9.62, 18.57], [0.0, 11.0, 19.54], [-0.01, 8.31, 20.49], [0.03, 11.19, 22.44], [-0.03, 8.51, 23.35], [2.35, 9.89, 24.47], [0.0, 13.75, 6.97], [2.39, 15.12, 7.84], [2.39, 12.38, 8.87], [2.38, 15.12, 10.79], [2.38, 12.37, 11.77], [0.0, 13.75, 12.74], [2.38, 12.37, 14.68], [0.0, 13.75, 15.66], [2.38, 15.12, 16.63], [0.0, 13.75, 18.57], [2.38, 15.12, 19.54], [2.39, 12.41, 20.53], [2.37, 15.21, 22.48], [2.45, 12.53, 23.45], [0.1, 13.79, 24.49], [2.39, 17.88, 6.97], [0.01, 19.25, 7.84], [0.01, 16.51, 8.87], [-0.01, 19.25, 10.79], [0.0, 16.5, 11.77], [2.38, 17.87, 12.74], [0.0, 16.5, 14.68], [2.38, 17.87, 15.66], [0.0, 19.25, 16.63], [2.38, 17.87, 18.57], [0.0, 19.25, 19.54], [-0.01, 16.49, 20.54], [-0.0, 19.21, 22.42], [-0.04, 16.52, 23.47], [2.29, 17.86, 24.53], [2.16, 3.47, 46.84], [0.25, 5.76, 46.68], [3.48, 2.21, 46.11], [1.08, 4.45, 45.96], [-0.0, 3.42, 45.14], [2.01, 5.12, 44.64], [2.95, 2.04, 44.18], [2.06, 0.87, 43.33], [4.32, 3.12, 43.06], [3.58, 4.87, 42.5], [0.72, 1.56, 42.48], [3.14, 2.13, 41.56], [0.9, 3.98, 41.43], [0.17, 5.74, 40.97], [1.83, 2.79, 40.67], [0.97, 1.66, 39.75], [2.63, 3.66, 39.39], [-0.47, 5.65, 39.04], [3.43, 4.53, 38.12], [0.33, 1.57, 37.82], [-0.39, 3.34, 37.35], [2.13, 5.21, 37.19], [-0.24, 5.76, 36.36], [1.69, 2.47, 36.21], [0.96, 4.23, 35.74], [2.63, 1.28, 35.44], [2.36, 5.31, 34.52], [3.43, 2.14, 34.16], [0.33, 4.14, 33.81], [4.22, 3.01, 32.89], [1.72, 5.22, 32.59], [0.44, 1.81, 32.14], [2.88, 3.69, 32.08], [0.42, 4.17, 31.04], [2.71, 1.03, 30.96], [1.53, 2.56, 30.52], [3.79, 4.74, 30.14], [2.83, 3.58, 29.44], [5.05, 1.34, 29.22], [1.31, 2.63, 26.84], [0.48, 1.24, 27.36], [1.81, 4.02, 25.74], [1.27, 5.77, 26.45], [3.78, 1.25, 26.69], [-0.82, 18.94, 46.84], [4.42, 0.6, 46.68], [0.5, 17.68, 46.11], [-1.9, 19.92, 45.96], [1.78, 18.89, 45.14], [1.41, -0.04, 44.64], [-0.03, 17.5, 44.18], [-0.91, 16.34, 43.33], [1.34, 18.59, 43.06], [0.6, 20.33, 42.5], [2.51, 17.03, 42.48], [0.16, 17.59, 41.56], [-2.08, 19.45, 41.43], [4.33, 0.59, 40.97], [-1.14, 18.26, 40.67], [-2.01, 17.13, 39.75], [-0.34, 19.13, 39.39], [3.7, 0.5, 39.04], [0.45, 20.0, 38.12], [2.12, 17.04, 37.82], [1.39, 18.81, 37.35], [1.53, 0.05, 37.19], [3.93, 0.6, 36.36], [-1.29, 17.93, 36.21], [-2.02, 19.7, 35.74], [-0.35, 16.75, 35.44], [1.76, 0.15, 34.52], [0.45, 17.61, 34.16], [2.11, 19.61, 33.81], [1.25, 18.48, 32.89], [1.13, 0.06, 32.59], [2.2, 17.32, 32.09], [-0.04, 19.14, 31.99], [2.46, 19.8, 31.09], [-0.42, 16.42, 31.12], [-1.22, 18.18, 30.65], [1.53, 20.86, 30.09], [0.82, 19.83, 29.01], [1.24, 16.28, 29.0], [-1.27, 17.89, 28.65], [2.33, 16.92, 27.8], [-0.02, 19.04, 27.48], [1.27, -0.2, 26.84], [1.4, 17.88, 26.77], [-1.42, 13.78, 46.84], [1.44, 16.07, 46.68], [-0.1, 12.52, 46.11], [2.27, 14.76, 45.96], [1.19, 13.73, 45.14], [-1.57, 15.43, 44.64], [-0.62, 12.35, 44.18], [3.26, 11.18, 43.33], [0.74, 13.44, 43.06], [0.01, 15.18, 42.5], [1.91, 11.87, 42.48], [-0.43, 12.44, 41.56], [2.09, 14.29, 41.43], [1.36, 16.06, 40.97], [3.03, 13.1, 40.67], [2.16, 11.97, 39.75], [-0.94, 13.97, 39.39], [0.73, 15.97, 39.04], [-0.14, 14.84, 38.12], [1.53, 11.89, 37.82], [0.8, 13.65, 37.35], [-1.44, 15.52, 37.19], [0.95, 16.07, 36.36], [2.88, 12.78, 36.21], [2.15, 14.54, 35.74], [-0.94, 11.59, 35.44], [-1.22, 15.62, 34.52], [-0.15, 12.46, 34.16], [1.52, 14.45, 33.81], [0.65, 13.33, 32.89], [2.91, 15.53, 32.59], [1.6, 12.16, 32.1], [-0.64, 14.0, 31.99], [1.8, 14.58, 31.08], [-1.07, 11.27, 31.04], [2.95, 13.01, 30.52], [0.48, 15.3, 30.25], [-0.43, 14.15, 29.39], [0.38, 10.98, 28.83], [2.43, 12.7, 28.46], [1.32, 11.73, 27.58], [-1.03, 13.9, 27.54], [3.05, 15.62, 26.99], [0.3, 12.76, 26.68], [2.75, 8.63, 46.84], [0.85, 10.92, 46.68], [-0.69, 7.36, 46.11], [1.67, 9.6, 45.96], [0.59, 8.58, 45.14], [2.6, 10.28, 44.64], [3.55, 7.19, 44.18], [2.66, 6.03, 43.33], [0.15, 8.28, 43.06], [-0.59, 10.02, 42.5], [1.32, 6.72, 42.48], [3.73, 7.28, 41.56], [1.49, 9.14, 41.43], [0.76, 10.9, 40.97], [2.43, 7.95, 40.67], [1.56, 6.82, 39.75], [3.23, 8.81, 39.39], [0.13, 10.81, 39.04], [-0.74, 9.68, 38.12], [0.93, 6.73, 37.82], [0.2, 8.49, 37.35], [2.73, 10.36, 37.19], [0.36, 10.91, 36.36], [2.29, 7.62, 36.21], [1.55, 9.39, 35.74], [3.22, 6.43, 35.44], [2.95, 10.46, 34.52], [-0.74, 7.3, 34.16], [0.92, 9.3, 33.81], [0.06, 8.17, 32.89], [2.32, 10.37, 32.59], [0.99, 6.99, 32.11], [3.52, 8.85, 31.99], [1.15, 9.45, 31.05], [2.98, 6.03, 30.9], [2.25, 7.79, 30.52], [-0.22, 10.07, 30.22], [-1.17, 8.91, 29.41], [-0.28, 5.54, 28.71], [1.51, 7.68, 28.54], [0.46, 6.66, 27.63], [2.83, 8.84, 27.6], [2.12, 10.43, 26.79], [-0.71, 7.58, 26.81]], "largest_force_eV_per_A": 0.068}, "notes_on_the_results": {"warnings": ["The joined cell has rearranged, moving an atom of Zn in Zn₂V₂O₇ by 1.8 Å, and another search could end elsewhere.", "The crystals have begun to react or mix, and the values include that. These atoms have lost at least half of their shortest bonds to their own crystal, and are bonded to the other: 1 Zn of Zn₂V₂O₇ (from O to Se)."]}, "run_times": ["structure search with the learned potential PET-MAD and D3 (251 atoms): 732 s on 16 vCPUs (AMD EPYC).", "r²SCAN+rVV10 potentials and edges of a bulk crystal in our DFT code, 2 runs (3 to 11 atoms): 4 to 6 s each on 16 vCPUs (AMD EPYC).", "HSE06 band edges of a bulk crystal in our DFT code, 2 runs (3 to 11 atoms): 5 to 8 s each on 16 vCPUs (AMD EPYC).", "r²SCAN+rVV10 relaxation of a slab in our DFT code, 4 runs (75 to 251 atoms): 46 to 4,006 s each on 16 vCPUs (AMD EPYC, Intel Xeon).", "r²SCAN+rVV10 single point of a slab in our DFT code (251 atoms): 320 s on 60 vCPUs (AMD EPYC).", "r²SCAN+rVV10 single point of a slab in our DFT code, 2 runs (75 to 176 atoms): 80 to 151 s each on 16 vCPUs (AMD EPYC)."]}